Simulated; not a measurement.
{"formula": "BeCN2", "space_group": "I-42d", "property": "phonon spectrum", "method": {"name": "harmonic phonons by finite displacements in r²SCAN", "program": "The DFT code for the forces and phonopy 4.13 for the interpolation, with our own scripts for the force constants and sums", "known_error": "In our tests of r²SCAN on insulators without moments, the highest optical frequency at Γ, without any longitudinal shift, was typically 1.3% from the measured one (91 crystals) and the entropy at 298 K 1.2% (62), with nine in ten within about 6 and 4%, but one soft polar mode was 30% too low."}, "notes": ["The force constants are from frozen waves at 8 distinct wavevectors, on a superlattice that is at least 15 Å across.", "The LO–TO splitting is from Born charges and ε∞ found by perturbation theory with r²SCAN.", "The optical frequencies at Γ are without the shift of the longitudinal modes.", "The sums over the modes are given whether or not the crystal survives to each temperature, and leave out anharmonicity and thermal expansion.", "An instability between the calculated wavevectors could be missed, as could a weak one to a uniform strain.", "The Debye temperature is that of a Debye spectrum with the same mean frequency, and can lie far from the usual one, which rests on the sound waves.", "The dispersion's lines are in the reciprocal axes of the conventional cell, and run from Γ up to the wave that doubles the primitive cell. A point with * is interpolated, which is least sure for the lowest branches, and can make a real mode imaginary. At ζ = 0 the longitudinal modes have their shift for that direction.", "Wavevectors q are in the reciprocal axes of the conventional cell. After ≡ comes the shortest equivalent one.", "The remaining notes are on the crystal's structure and ground state.", "The gap in r²SCAN is typically 20 to 30% too narrow, by our tests."], "caution": "The crystal's structure or ground state is in some doubt; see the notes after the results.", "values": {"has_imaginary_modes": false, "highest_frequency_cm-1": 2295, "optical_frequencies_at_gamma_cm-1": [143, 193, 193, 206, 226, 279, 309, 309, 343, 345, 358, 383, 383, 396, 456, 456, 480, 508, 526, 526, 535, 573, 620, 620, 625, 647, 651, 651, 651, 719, 724, 724, 725, 740, 740, 752, 776, 1368, 1376, 1376, 1384, 2140, 2141, 2164, 2164], "highest_longitudinal_frequency_at_gamma_cm-1": 2295, "frequencies_at_zone_boundary_cm-1": {"q = (1/2, 1/2, 0)": [119, 119, 136, 136, 213, 213, 227, 227, 280, 280, 310, 310, 346, 346, 370, 370, 433, 433, 461, 461, 516, 516, 543, 543, 605, 605, 626, 626, 653, 653, 673, 673, 724, 724, 740, 740, 746, 746, 805, 805, 1372, 1372, 1380, 1380, 2131, 2131, 2177, 2177], "q = (1/2, 0, 1/2)": [142, 143, 201, 219, 222, 233, 249, 255, 299, 308, 331, 336, 360, 364, 370, 387, 413, 431, 468, 484, 520, 527, 540, 562, 575, 589, 600, 611, 649, 673, 677, 706, 711, 715, 731, 732, 748, 759, 774, 778, 1375, 1375, 1376, 1378, 2126, 2169, 2189, 2264], "q = (0, 0, 1) ≡ (1, 0, 0)": [158, 158, 173, 173, 205, 205, 220, 220, 291, 291, 305, 305, 372, 372, 375, 375, 391, 391, 459, 459, 509, 509, 544, 544, 618, 618, 633, 633, 637, 637, 672, 672, 728, 728, 735, 735, 774, 774, 808, 808, 1376, 1376, 1376, 1376, 2119, 2119, 2186, 2186]}, "dispersion_cm-1": {"(ζ, 0, 0)": {"ζ = 0": [0, 0, 0, 143, 193, 193, 206, 226, 279, 309, 309, 343, 345, 358, 383, 386, 396, 456, 457, 480, 508, 526, 535, 573, 577, 620, 621, 625, 647, 651, 651, 700, 719, 724, 725, 725, 740, 752, 776, 834, 1368, 1376, 1376, 1384, 2140, 2141, 2164, 2176], "ζ = 1/2*": [91, 107, 164, 169, 180, 196, 225, 226, 273, 302, 307, 325, 344, 348, 377, 382, 398, 436, 468, 471, 511, 516, 536, 554, 591, 614, 632, 641, 646, 647, 654, 685, 725, 727, 730, 735, 749, 760, 790, 825, 1371, 1375, 1376, 1380, 2127, 2131, 2176, 2181], "ζ = 1": [158, 158, 173, 173, 205, 205, 220, 220, 291, 291, 305, 305, 372, 372, 375, 375, 391, 391, 459, 459, 509, 509, 544, 544, 618, 618, 633, 633, 637, 637, 672, 672, 728, 728, 735, 735, 774, 774, 808, 808, 1376, 1376, 1376, 1376, 2119, 2119, 2186, 2186]}, "(ζ, ζ, 0)": {"ζ = 0": [0, 0, 0, 143, 193, 193, 206, 226, 279, 309, 309, 343, 345, 358, 383, 386, 396, 456, 457, 480, 508, 526, 535, 573, 577, 620, 621, 625, 647, 651, 651, 700, 719, 724, 725, 725, 740, 752, 776, 834, 1368, 1376, 1376, 1384, 2140, 2141, 2164, 2176], "ζ = 1/4*": [67, 70, 121, 155, 170, 200, 219, 248, 281, 292, 303, 323, 351, 358, 365, 384, 404, 455, 457, 476, 511, 522, 534, 559, 587, 618, 622, 639, 644, 645, 658, 692, 720, 723, 733, 736, 743, 750, 783, 827, 1369, 1374, 1378, 1382, 2135, 2136, 2170, 2178], "ζ = 1/2": [119, 119, 136, 136, 213, 213, 227, 227, 280, 280, 310, 310, 346, 346, 370, 370, 433, 433, 461, 461, 516, 516, 543, 543, 605, 605, 626, 626, 653, 653, 673, 673, 724, 724, 740, 740, 746, 746, 805, 805, 1372, 1372, 1380, 1380, 2131, 2131, 2177, 2177]}, "(0, 0, ζ)": {"ζ = 0": [0, 0, 0, 143, 193, 193, 206, 226, 280, 309, 309, 343, 345, 358, 383, 383, 396, 456, 456, 480, 516, 526, 526, 535, 573, 620, 620, 647, 651, 651, 651, 661, 719, 724, 724, 725, 740, 740, 776, 894, 1368, 1376, 1376, 1384, 2140, 2164, 2164, 2295], "ζ = 1/2*": [158, 158, 201, 220, 226, 242, 247, 247, 273, 307, 307, 342, 365, 365, 365, 388, 412, 467, 467, 476, 525, 527, 527, 563, 576, 589, 589, 623, 669, 675, 675, 676, 712, 712, 731, 732, 761, 761, 773, 774, 1374, 1375, 1375, 1376, 2131, 2171, 2171, 2283], "ζ = 1": [158, 158, 173, 173, 205, 205, 220, 220, 291, 291, 305, 305, 372, 372, 375, 375, 391, 391, 459, 459, 509, 509, 544, 544, 618, 618, 633, 633, 637, 637, 672, 672, 728, 728, 735, 735, 774, 774, 808, 808, 1376, 1376, 1376, 1376, 2119, 2119, 2186, 2186]}}, "density_of_states": {"bin_width_cm-1": 200, "percent_of_modes": [8, 26, 20, 28, 2, 0, 8, 0, 0, 0, 6, 2]}, "mean_frequency_cm-1": 696, "mean_frequency_by_element_cm-1": {"Be": 579, "C": 902, "N": 653}, "debye_temperature_of_the_mean_frequency_K": 1336, "widest_gap_cm-1": 732, "branch_groups": [{"branches": 20, "range_cm-1": [0, 487], "kinetic_energy_percent": {"N": 69, "C": 20, "Be": 11}}, {"branches": 20, "range_cm-1": [508, 894], "kinetic_energy_percent": {"Be": 49, "C": 26, "N": 25}}, {"branches": 4, "range_cm-1": [1368, 1387], "kinetic_energy_percent": {"N": 98}}, {"branches": 4, "range_cm-1": [2119, 2295], "kinetic_energy_percent": {"C": 70, "N": 29}}], "zero_point_energy_meV_per_atom": 129.5, "vibrational_free_energy_meV_per_atom": {"50 K": 130, "100 K": 129, "200 K": 126, "298 K": 117, "600 K": 66, "1000 K": -49}, "vibrational_entropy_J_per_K_mol_atoms": {"50 K": 0.2, "100 K": 1.5, "200 K": 5.7, "298 K": 10.2, "600 K": 22.0, "1000 K": 32.7}, "isochoric_heat_capacity_J_per_K_mol_atoms": {"50 K": 0.7, "100 K": 3.4, "200 K": 9.3, "298 K": 13.5, "600 K": 19.6, "1000 K": 22.3}, "isochoric_specific_heat_at_298_K_J_per_g_K": 1.1, "mean_on_site_force_constant_N_per_m": {"Be": 195, "C": 950, "N": 581}, "rms_displacement_along_one_axis_at_298_K_Å": {"Be": 0.082, "C": 0.075, "N": 0.082}, "rms_displacement_along_one_axis_at_0_K_Å": {"Be": 0.063, "C": 0.054, "N": 0.057}, "rms_displacement_by_axis_at_298_K_Å": {"Be": {"c": 0.073, "perpendicular to c": 0.086}, "C": {"c": 0.066, "perpendicular to c": 0.079}, "N": {"c": 0.068, "perpendicular to c": 0.089}}}, "structure": {"cell": {"a": 7.723, "c": 5.052}, "sites": [["Be", "8d", 0.0525, 0.25, 0.125], ["C", "8d", 0.5625, 0.25, 0.125], ["N", "16e", 0.0708, 0.6977, 0.3977]], "relaxed_in": "r²SCAN", "starting_structure": "a guess, made by putting other elements into another crystal's structure, and relaxing or resizing it with learned potentials"}, "ground_state": {"method": "r²SCAN", "program": "dft", "energy_above_hull_meV_per_atom": 61, "magnetic_order": "none"}, "notes_on_the_results": {"notes": ["The zone's boundary is listed only where a wave doubles the cell. The softest mode there has 61% of its kinetic energy on N, 24% on C and 15% on Be. N moves furthest.", "The remaining notes are on the crystal's structure and ground state.", "The crystal lies 61 meV per atom above another structure of this formula, one from our own calculations in space group Cmc2_1."]}, "run_times": {"this_property": ["r²SCAN single point (16 atoms, 192 k-points): 15 s on 4 vCPUs (AMD EPYC).", "r²SCAN single point, 111 runs: from 6 s (16 atoms, 192 k-points) to 43 s (96 atoms, 32 k-points) on 16 vCPUs (AMD EPYC), summing to 39 min.", "r²SCAN DFPT permittivity and Born charges with their ground state (16 atoms, 81 k-points, further k-points of its own for the field's response): 10 s on 16 vCPUs (AMD EPYC).", "phonopy, phonon spectrum and thermal properties from given force constants (16 atoms): 6 s on 4 vCPUs (AMD EPYC).", "phonopy, phonon density of states from given force constants (16 atoms): 4 s on 4 vCPUs (AMD EPYC).", "phonopy, phonon dispersion from given force constants (16 atoms): 2 s on 4 vCPUs (AMD EPYC).", "Together these used 10 vCPU-hours."]}}